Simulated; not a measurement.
{"formula": "Rb3CuO3", "space_group": "P-1", "property": "effective masses", "method": {"name": "r²SCAN without spin–orbit coupling or phonons, as the bare bands' conductivity masses, averaged over each edge's carriers at 300 K", "program": "The DFT code and BoltzTraP2 26.3.1"}, "notes": ["A carrier's mass is the harmonic mean over directions.", "The distance to the next band is the least at one k-point, among the states within 0.1 eV of the edge.", "Values are capped at 50 mₑ. A heavier mass is only rough, and the interpolation's noise can make it far too light.", "The remaining notes are on the crystal's structure and ground state.", "In our tests on oxides and fluorides of Cu or Ag that is beyond divalent, the gap in r²SCAN was typically 45 to 65% narrower than HSE06's, which may itself be too wide."], "caution": "Some of these results are doubtful; see the notes after them.", "structure": {"cell": {"a": 6.278, "b": 7.048, "c": 6.899, "alpha": 78.09, "beta": 65.05, "gamma": 86.08}, "sites": [["Rb", "2i", 0.19, 0.0598, 0.099], ["Rb", "2i", 0.2073, 0.652, 0.4683], ["Rb", "2i", 0.259, 0.5871, 0.9532], ["Cu", "2i", 0.3414, 0.1576, 0.5113], ["O", "2i", 0.1363, 0.2755, 0.7323], ["O", "2i", 0.2795, 0.3235, 0.3], ["O", "2i", 0.4351, 0.9713, 0.6954]], "relaxed_in": "r²SCAN", "starting_structure": "a guess, made by putting other elements into another crystal's structure, and relaxing or resizing it with learned potentials"}, "values": {"electron_mass_mₑ": 15, "electron_masses_by_direction_mₑ": {"at 4° from [01−1]": 6.3, "at 18° from [1−1−1]": 40, "at 14° from [110]": "over 50"}, "electron_density_of_states_mass_mₑ": 18, "effective_density_of_conduction_states_at_300_K_per_cm3": 1.9e+21, "conduction_bottom_at": "Γ", "distance_to_the_next_conduction_band_eV": 0.44, "hole_mass_mₑ": 7.9, "hole_masses_by_direction_mₑ": {"at 4° from [1−10]": 4.3, "at 24° from [11−1]": 9.8, "at 3° from [111]": 22}, "hole_density_of_states_mass_mₑ": 8.5, "effective_density_of_valence_states_at_300_K_per_cm3": 6.3e+20, "valence_top_at": "Γ", "distance_to_the_next_valence_band_eV": 0.02}, "ground_state": {"method": "r²SCAN", "program": "dft", "energy_above_hull_meV_per_atom": 0, "magnetic_order": "none"}, "notes_on_the_results": {"notes": ["Electrons, whose edge lies at Γ: 6.35 mₑ at 4° from [01−1], 40.2 at 18° from [1−1−1] and 73 at 14° from [110], with a harmonic mean of 15.3. Their density-of-states mass, with all bands and valleys, is 17.7 mₑ. At the edge's own wavevector, the next band lies 0.64 eV higher. Among the states within 0.1 eV of the edge, that vertical distance falls to about 0.44 eV.", "The gap of these bands, 1.47 eV, is well under HSE06's with spin–orbit coupling, 2.67, but HSE06 can overstate the gaps of such compounds, so either may be the nearer."], "on_the_method": {"known_error": "We have no test on bands as narrow as its electrons' and holes', whose masses depend strongly on the functional, and whose real carriers often hop as small polarons."}}, "run_times": {"this_property": ["r²SCAN single point with band energies, 4 runs (14 atoms, 48 k-points): from 11 s (bands at 106 k-points) to 15 s (bands at 320 k-points) on 16 vCPUs (Intel Xeon), summing to 51 s.", "r²SCAN single point with band energies (14 atoms, 48 k-points, bands at 1 k-point): 24 s on 4 vCPUs (Intel Xeon).", "BoltzTraP2, band interpolation and Boltzmann transport (14 atoms, 8 bands, 376 irreducible k-points): 5 s on 4 vCPUs (Intel Xeon).", "Together these used 16 vCPU-minutes."]}}